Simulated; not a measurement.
{"property": "nucleation of a metal on a surface: a small cluster, flat against heaped", "metal": "Ta", "atoms": 2, "substrate": "β-Si₃N₄(10-10) with 4.5 NH₂ and 4.5 NH per nm²", "series": ["Ta clusters on β-Si₃N₄(10-10) with 4.5 NH₂ and 4.5 NH per nm², by the number of atoms", "Clusters of 2 atoms on β-Si₃N₄(10-10) with 4.5 NH₂ and 4.5 NH per nm², by the metal", "Clusters of 2 Ta atoms, by the substrate"], "slab": "The slab was cut from the bulk crystal, with six planes of Si. Its lowest layers are held at the bulk's places, and their cut bonds are capped with H. Its top was annealed with the learned potential PET-MAD-S 1.6, and r²SCAN+rVV10 then chose among several forms. Its cell has 120 atoms.", "method": "Plane-wave PAW DFT, with a dipole correction, a 2×2 k-mesh and 0.03 eV of Gaussian smearing, from which the energies are extrapolated to none. r²SCAN+rVV10 (cutoff 510 eV) chose the structures. PBEsol (510 eV) and rev-vdW-DF2 (510 eV) relaxed those again wherever they give a value, with no wider search. All are on r²SCAN+rVV10's lattice. HSE06+D3(BJ) (510 eV) gives single points on r²SCAN+rVV10's structures. In the DFT code each final energy had a search for lower electronic states with collinear spins, which doesn't try every magnetic order. There is no spin–orbit, zero-point or thermal term, and no vibrations were calculated. The free atom is in each method's lowest state, which needn't be the real atom's.", "search": "The learned potentials PET-MAD-S v1.6.0 and PET-OMat-S v1.0.0 (with D3) and a third one relaxed 350 random, grown and altered starts, and any that split or came within 4.3 Å of its periodic image was dropped. r²SCAN+rVV10 at 450 eV on a 1×1 k-mesh shifted off Γ began to relax 17 of their low structures, and went on with 9, of which 4 had the full settings. A potential also chose some of the relaxations' steps, but every structure here ends on DFT's own forces (at most 0.06 eV/Å, or 0.08 in the other relaxed methods).", "definitions": "A cluster is heaped if an atom sits on top of others, or stands over 1.2 Å above one and clearly further from the slab, so an upright one counts. Any other is called flat, and can be tilted, puckered or even three-dimensional. Either may be a saddle. One under which a bond of the slab has parted counts apart, as reacted. Reactions, alloying and defects weren't searched for. But for their difference, the energies are of the lower of flat and heaped, and a positive binding is a gain.", "known_errors": "This method missed our own marks against measurements. In r²SCAN+rVV10, dimers' binding on metals had a median error of 47% (0.09 eV; always guessing the measured median gives 34%), too strong in 6 of 14, with the right sign in 10 of 11 changes over 0.1 eV. Lone atoms' binding, nearly all on metals, had a median error of 26% (0.53 eV; always guessing the measured median gives 15%), too strong in 21 of 26, with the right sign in 48 of 62 changes over 0.1 eV. Whether the flat cluster of six is the lower gave the observed wetting in 50 of 59 pairs, and wrongly said 'wets' in 9 and 'does not wet' in 0, while guessing that metals alone are wetted gets 50. No nitride, silica or passivated face was among these. A search of twice the effort from another seed, on 25 random pairs of this sort, ended over 0.1 eV lower for 8 of 129 structures and as much higher for 1 (by at most 1.2 eV, or 11% of that one's binding against free atoms). It found 6 forms that the first hadn't, and missed 3. With a denser mesh (and a metal one layer thicker) or a wider sheet, the binding per atom of 12 clusters of four against free atoms moved by at most 0.09 eV (2%). Heaped less flat moved by at most 0.11 eV (10% of its mean size), but for one case whose new search missed the lowest heap, by 2.0 eV.", "doubts": ["Some of these results are doubtful; see the notes after them."], "note": "Its flat form's atoms differ in height by 1.4 Å, so that form isn't a level layer.", "energies_eV": {"heaped less flat, for the whole cluster (positive if flat is lower)": {"r²SCAN+rVV10": -0.21, "PBEsol": -0.29, "rev-vdW-DF2": -0.3, "HSE06+D3(BJ)": -0.36}, "binding per atom, against lone adatoms": {"r²SCAN+rVV10": 1.55, "PBEsol": 2.08, "rev-vdW-DF2": 1.83, "HSE06+D3(BJ)": 1.54}, "binding of the last atom, against a lone adatom": {"r²SCAN+rVV10": 3.1, "PBEsol": 4.16, "rev-vdW-DF2": 3.66, "HSE06+D3(BJ)": 3.07}, "energy per atom over the bulk metal": {"r²SCAN+rVV10": 4.84, "PBEsol": 4.82, "rev-vdW-DF2": 4.61}, "binding per atom, against free atoms": {"r²SCAN+rVV10": 3.46, "PBEsol": 4.11, "rev-vdW-DF2": 3.65, "HSE06+D3(BJ)": 3.44}}, "agreement_on_the_sign": {"heaped less flat, for the whole cluster (positive if flat is lower)": "all 4 methods agree", "binding per atom, against lone adatoms": "all 4 methods agree"}, "reacted_over_the_lowest_intact_in_r²SCAN+rVV10_eV": -1.61, "structures_in_r²SCAN+rVV10": {"surface_cell_ang": [[11.56, 0.0], [-1.57, 11.45]], "flat": {"shape": "a line", "raised_atoms": 0, "distances_between_neighbours_ang": [2.27], "each_atom's_nearest_in_the_slab_ang": ["N 2.25", "H 2.25, N 2.35, N 2.36"], "heights_over_the_clean_slab's_highest_atom_but_H_ang": [1.02, -0.35], "largest_move_of_a_slab_atom_but_H_ang": 0.33, "bader_charge_e": 0.27, "atoms'_Hirshfeld_moments_muB": [0.4, 1.2], "moment_of_the_cell_muB": 2.0, "highest_filled_and_lowest_empty_level_on_the_mesh_from_the_vacuum_eV": [-2.99, -1.99], "binding_within_the_cluster_lifted_off_and_frozen_eV": 3.96, "binding_of_that_frozen_cluster_to_the_slab_eV": 2.75, "distance_to_its_periodic_image_ang": 10.2, "atoms_from_its_middle_ang": ["Ta -0.77 -0.49 0.68", "Ta 0.77 0.49 -0.68"], "nearest_slab_atoms_ang": ["H -0.93 1.57 -1.69", "N -1.68 -2.30 -0.30", "N 1.77 -0.57 -2.53", "N -0.40 1.31 -2.56", "H -3.36 -0.14 0.20", "H -2.64 -2.29 0.05", "H 2.30 2.62 -0.01", "H 2.41 -1.22 -2.05", "H -1.18 -3.14 0.02", "N 2.24 2.23 -2.78", "Si 2.81 0.67 -3.24", "Si 0.60 2.57 -3.23", "H 0.82 -3.40 0.10", "N -3.98 -0.73 -0.37", "Si -1.68 -2.28 -2.06"]}, "heaped": {"shape": "a line", "raised_atoms": 1, "distances_between_neighbours_ang": [2.23], "each_atom's_nearest_in_the_slab_ang": ["H 2.73", "N 2.33, N 2.33, N 2.43, H 2.54"], "heights_over_the_clean_slab's_highest_atom_but_H_ang": [1.4, -0.52], "largest_move_of_a_slab_atom_but_H_ang": 0.68, "bader_charge_e": 0.19, "atoms'_Hirshfeld_moments_muB": [0.6, -0.4], "moment_of_the_cell_muB": 0.0, "highest_filled_and_lowest_empty_level_on_the_mesh_from_the_vacuum_eV": [-2.74, -1.65], "binding_within_the_cluster_lifted_off_and_frozen_eV": 3.98, "binding_of_that_frozen_cluster_to_the_slab_eV": 2.94, "distance_to_its_periodic_image_ang": 10.7, "atoms_from_its_middle_ang": ["Ta 0.20 0.53 0.96", "Ta -0.20 -0.53 -0.96"], "nearest_slab_atoms_ang": ["N -1.59 -2.34 -0.51", "N -0.62 1.00 -2.67", "N 1.54 -0.88 -2.63", "H -1.25 1.51 -2.05", "H 2.11 -1.43 -1.98", "H 2.08 2.12 -0.21", "H -2.44 -2.07 -0.01", "H -1.14 -3.13 -0.04", "Si -1.83 -2.61 -2.22", "N -2.49 -1.08 -2.73", "Si -1.54 -0.05 -3.72", "N -0.25 -3.07 -2.76", "Si 0.67 -1.96 -3.70", "H -3.39 -0.33 0.03"]}, "reacted": {"shape": "a line", "distances_between_neighbours_ang": [2.24], "each_atom's_nearest_in_the_slab_ang": ["H 1.94, N 2.30, N 2.33, N 2.44", "H 2.00, N 2.33, N 2.40, N 2.42"], "heights_over_the_clean_slab's_highest_atom_but_H_ang": [-0.41, -0.4], "slab_bonds_parted": {"H–N": 1}, "largest_move_of_a_slab_atom_but_H_ang": 0.4, "bader_charge_e": 1.42, "atoms'_Hirshfeld_moments_muB": [0.5, 0.9], "moment_of_the_cell_muB": 2.0, "highest_filled_and_lowest_empty_level_on_the_mesh_from_the_vacuum_eV": [-2.6, -1.84], "distance_to_its_periodic_image_ang": 9.9, "atoms_from_its_middle_ang": ["Ta 0.83 -0.75 -0.01", "Ta -0.83 0.75 0.01"], "nearest_slab_atoms_ang": ["H -0.84 -1.00 0.96", "N 2.68 0.56 0.38", "N -0.70 -0.91 -1.75", "N 0.35 2.72 0.40", "N -0.30 1.86 -2.06", "N 1.96 -0.13 -2.07", "H -3.29 1.09 -0.92", "Si 0.28 0.24 -2.50", "H 1.08 2.47 1.05", "H 3.49 -0.03 0.68", "H 2.54 1.27 1.09", "N -2.98 0.98 -1.89", "H 1.76 -3.30 -0.98", "N 1.47 -2.89 -1.86", "H -0.18 3.51 0.78", "Si 0.75 3.01 -1.29", "Si 2.96 1.06 -1.29", "Si -1.95 2.19 -2.52", "Si 2.52 -1.71 -2.51"]}}, "states_in_HSE06+D3(BJ)": {"flat": {"moment_of_the_cell_muB": 2.0, "highest_filled_and_lowest_empty_level_on_the_mesh_from_the_vacuum_eV": [-3.06, -1.76]}, "heaped": {"moment_of_the_cell_muB": 2.0, "highest_filled_and_lowest_empty_level_on_the_mesh_from_the_vacuum_eV": [-2.85, -1.42]}, "clean slab": {"band_edges_from_the_vacuum_on_a_2x2_mesh_through_Gamma_eV": [-5.44, -0.76]}, "D3's_part_of_heaped_less_flat_which_can_jump_with_coordination_eV": -0.03}, "lone_adatom": {"binding_against_the_free_atom_eV": {"r²SCAN+rVV10": 1.91, "PBEsol": 2.03, "rev-vdW-DF2": 1.82, "HSE06+D3(BJ)": 1.9}, "in_r²SCAN+rVV10": {"each_atom's_nearest_in_the_slab_ang": ["N 2.28, N 2.30"], "heights_over_the_clean_slab's_highest_atom_but_H_ang": [0.76], "largest_move_of_a_slab_atom_but_H_ang": 0.24, "bader_charge_e": 0.08, "atoms'_Hirshfeld_moments_muB": [2.7], "moment_of_the_cell_muB": 3.0, "highest_filled_and_lowest_empty_level_on_the_mesh_from_the_vacuum_eV": [-2.87, -1.72]}}, "free_atom's_unpaired_electrons": {"r²SCAN+rVV10": 3.0, "PBEsol": 3.0, "rev-vdW-DF2": 3.0, "HSE06+D3(BJ)": 3.0}, "bulk_metal_cohesive_energy_eV": {"r²SCAN+rVV10": 8.3, "PBEsol": 8.93, "rev-vdW-DF2": 8.26}, "clean_slab_in_r²SCAN+rVV10": {"band_edges_from_the_vacuum_on_a_2x2_mesh_through_Gamma_eV": [-4.8, -0.71]}, "notes_on_the_results": {"doubts": ["Under the flat cluster, a slab atom over 4.5 Å away moved by 1.4 Å, so its energy may include a change of the surface itself.", "Under the heaped cluster, a slab atom over 4.5 Å away moved by 1.3 Å, so its energy may include a change of the surface itself.", "With 2 Ta a reacted structure lies lower in r²SCAN+rVV10, so the intact ones that the energies use are only metastable."]}, "run_times": ["relaxations with a learned potential, and not DFT, 6 runs (121 to 122 atoms): 1 to 30 s each on one shared H100.", "search for a cluster's structures on the learned potential PET-MAD-S v1.6.0, 2 runs (121 to 122 atoms): 763 to 928 s each on 8 vCPUs (AMD EPYC, Intel Xeon).", "search for a cluster's structures on the learned potential PET-OMat-S v1.0.0, 2 runs (121 to 122 atoms): 661 to 931 s each on 8 vCPUs (AMD EPYC, Intel Xeon).", "r²SCAN+rVV10 points of a first look at a cluster, in the DFT code, 15 runs (121 to 122 atoms): 14 to 22 s each on one H100.", "r²SCAN+rVV10 points of a first look at a cluster (first steps chosen on PET-MAD-S v1.6.0, corrected to them), in the DFT code, 6 runs (121 to 122 atoms): 26 to 66 s each on one H100.", "r²SCAN+rVV10 points of a first look at a cluster (first steps chosen on PET-OMat-S v1.0.0, corrected to them), in the DFT code, 7 runs (121 to 122 atoms): 21 to 28 s each on one H100.", "r²SCAN+rVV10 points that relax a cluster, in the DFT code, 7 runs (121 to 122 atoms): 14 to 32 s each on one H100.", "r²SCAN+rVV10 points that relax a cluster (first steps chosen on PET-MAD-S v1.6.0, corrected to them), in the DFT code, 3 runs (121 to 122 atoms): 28 to 47 s each on one H100.", "r²SCAN+rVV10 points that relax a cluster (first steps chosen on PET-OMat-S v1.0.0, corrected to them), in the DFT code, 4 runs (121 to 122 atoms): 24 to 68 s each on one H100.", "r²SCAN+rVV10 points that relax a cluster, with the search for lower states, in the DFT code, 4 runs (121 to 122 atoms): 23 to 98 s each on one H100.", "r²SCAN+rVV10 points that relax a cluster, with the search for lower states (first steps chosen on PET-MAD-S v1.6.0, corrected to them), in the DFT code (122 atoms): 45 s on one H100.", "r²SCAN+rVV10 points that relax a cluster, with the search for lower states (first steps chosen on PET-OMat-S v1.0.0, corrected to them), in the DFT code (122 atoms): 43 s on one H100.", "PBEsol points that relax a cluster, with the search for lower states, in the DFT code, 3 runs (121 to 122 atoms): 33 to 53 s each on one H100.", "rev-vdW-DF2 points that relax a cluster, with the search for lower states, in the DFT code, 3 runs (121 to 122 atoms): 27 to 61 s each on one H100.", "HSE06+D3(BJ) single point of a cluster on its slab, with the search for lower states, in the DFT code, 3 runs (121 to 122 atoms): 61 to 90 s each on one H100.", "r²SCAN+rVV10 single points of a cluster lifted off its slab, with the search for lower states, in the DFT code, 2 runs (2 atoms): 11 to 13 s each on one H100.", "r²SCAN+rVV10 relaxation of a clean slab (120 atoms): 208 s on 16 vCPUs (Intel Xeon).", "test of whether clusters break a slab's bonds, on the learned potential PET-MAD-S v1.6.0 (124 atoms): 647 s on 4 vCPUs (AMD EPYC).", "test of whether clusters break a slab's bonds, on the learned potential PET-OMat-S v1.0.0 (124 atoms): 464 s on 4 vCPUs (AMD EPYC).", "drawing of a cluster's random starts, 14 runs (121 to 126 atoms): 2 to 4 s each on 4 vCPUs (AMD EPYC).", "PBEsol relaxation of a clean slab, 2 runs (120 atoms): 81 to 234 s each on 16 vCPUs (Intel Xeon).", "rev-vdW-DF2 relaxation of a clean slab, 2 runs (120 atoms): 147 to 148 s each on 16 vCPUs (AMD EPYC, Intel Xeon).", "r²SCAN+rVV10 single point of a clean slab, with the search for lower states, in the DFT code (120 atoms): 169 s on 16 vCPUs (Intel Xeon).", "r²SCAN+rVV10 states of a free atom in the DFT code (1 atoms): 64 s on 8 vCPUs (AMD EPYC).", "r²SCAN+rVV10 relaxation of a bulk metal in the DFT code (1 atoms): 15 s on 8 vCPUs (AMD EPYC).", "r²SCAN+rVV10 single point of a clean slab, for its band edges, in the DFT code (120 atoms): 8 s on one H200.", "PBEsol single point of a clean slab, with the search for lower states, in the DFT code (120 atoms): 57 s on 16 vCPUs (AMD EPYC).", "PBEsol states of a free atom in the DFT code (1 atoms): 22 s on 8 vCPUs (AMD EPYC).", "PBEsol relaxation of a bulk metal in the DFT code (1 atoms): 12 s on 8 vCPUs (AMD EPYC).", "rev-vdW-DF2 single point of a clean slab, with the search for lower states, in the DFT code (120 atoms): 72 s on 16 vCPUs (AMD EPYC).", "rev-vdW-DF2 states of a free atom in the DFT code (1 atoms): 44 s on 8 vCPUs (AMD EPYC).", "rev-vdW-DF2 relaxation of a bulk metal in the DFT code (1 atoms): 13 s on 8 vCPUs (AMD EPYC).", "HSE06+D3(BJ) single point of a clean slab, with the search for lower states, in the DFT code (120 atoms): 41 s on one H200.", "HSE06+D3(BJ) states of a free atom in the DFT code (1 atoms): 63 s on 8 vCPUs (AMD EPYC).", "HSE06+D3(BJ) single point of a clean slab, for its band edges, in the DFT code (120 atoms): 10 s on one H200."]}